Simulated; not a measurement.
{"series": "OH replaced by F, on hydroxylated monoclinic HfO₂(-111), with 2.3 terminal OH and 2.3 bridging OH per nm²", "what_changes": "the coverage", "about": "These values are gathered from the members' own records, and the series may have further members that aren't given here. A pair of members is compared in the methods that have both. The methods disagree on it if two put it in opposite orders, each by more than any stated margin, and it's otherwise too close to tell if one is within that margin. Signs are counted likewise. A percentage is null where the mean size is within the margin. Agreement between methods doesn't show that they're right.", "quantities": [{"quantity": "the mean energy of OH(surface) + HF(g) → F(surface) + H₂O(g), in eV", "methods_and_checks": ["r²SCAN+rVV10, on the lowest structures that a search on learned potentials and DFT's relaxations found. A mean or a change counts from the starting surface. RPBE, rev-vdW-DF2 and HSE06 are single points on the r²SCAN+rVV10 structures and lattice, and of those only rev-vdW-DF2 has dispersion. The cell keeps the untreated lattice, so a modified layer can be strained. Energies have no zero-point, thermal or spin–orbit terms, and none is a barrier. These values haven't been checked against measurements."], "members": [{"member": "0.8 per nm², or 1/3 for each (1×1) cell of the unreconstructed face", "note": "The added atoms lie on the surface, and break none of its back bonds.", "r²SCAN+rVV10": -0.6, "RPBE": -0.65, "rev-vdW-DF2": -0.53, "HSE06": -0.62}, {"member": "1.5 per nm², or 2/3 for each (1×1) cell of the unreconstructed face", "note": "The added atoms lie on the surface, and break none of its back bonds.", "r²SCAN+rVV10": -0.58, "RPBE": -0.6, "rev-vdW-DF2": -0.53, "HSE06": -0.58}, {"member": "3.1 per nm², or 4/3 for each (1×1) cell of the unreconstructed face", "note": "The added atoms lie on the surface, and break none of its back bonds.", "r²SCAN+rVV10": -0.47, "RPBE": -0.55, "rev-vdW-DF2": -0.43, "HSE06": -0.5}, {"member": "4.6 per nm², or 2 for each (1×1) cell of the unreconstructed face", "note": "The added atoms lie on the surface, and break none of its back bonds.", "r²SCAN+rVV10": -0.44, "RPBE": -0.47, "rev-vdW-DF2": -0.39, "HSE06": -0.43}], "agreement": {"margin": 0.03, "all methods": {"on_each_member's_sign": {"agree": 4, "disagree": 0}, "on_each_pair's_order": {"agree": 4, "disagree": 0, "too_close_to_tell": 2}}, "RPBE against r²SCAN+rVV10": {"on_each_member's_sign": {"agree": 4, "disagree": 0}, "on_each_pair's_order": {"agree": 4, "disagree": 0, "too_close_to_tell": 2}, "mean_difference": -0.045, "mean_absolute_difference_as_percent_of_the_mean_size": 8.6, "mean_absolute_difference_in_changes_between_members_as_percent_of_their_mean_size": 33.9}, "rev-vdW-DF2 against r²SCAN+rVV10": {"on_each_member's_sign": {"agree": 4, "disagree": 0}, "on_each_pair's_order": {"agree": 4, "disagree": 0, "too_close_to_tell": 2}, "mean_difference": 0.0525, "mean_absolute_difference_as_percent_of_the_mean_size": 10.0, "mean_absolute_difference_in_changes_between_members_as_percent_of_their_mean_size": 15.3}, "HSE06 against r²SCAN+rVV10": {"on_each_member's_sign": {"agree": 4, "disagree": 0}, "on_each_pair's_order": {"agree": 4, "disagree": 0, "too_close_to_tell": 2}, "mean_difference": -0.01, "mean_absolute_difference_as_percent_of_the_mean_size": 2.9, "mean_absolute_difference_in_changes_between_members_as_percent_of_their_mean_size": 23.7}}}, {"quantity": "the rise of the vacuum level over the slab's inside, in eV", "methods_and_checks": ["r²SCAN+rVV10, on the lowest structures that a search on learned potentials and DFT's relaxations found. A mean or a change counts from the starting surface. RPBE, rev-vdW-DF2 and HSE06 are single points on the r²SCAN+rVV10 structures and lattice, and of those only rev-vdW-DF2 has dispersion. The cell keeps the untreated lattice, so a modified layer can be strained. Energies have no zero-point, thermal or spin–orbit terms, and none is a barrier. These values haven't been checked against measurements."], "members": [{"member": "0.8 per nm², or 1/3 for each (1×1) cell of the unreconstructed face", "r²SCAN+rVV10": -0.04, "RPBE": -0.05, "rev-vdW-DF2": -0.04, "HSE06": -0.03}, {"member": "1.5 per nm², or 2/3 for each (1×1) cell of the unreconstructed face", "r²SCAN+rVV10": 0.17, "RPBE": 0.15, "rev-vdW-DF2": 0.17, "HSE06": 0.16}, {"member": "3.1 per nm², or 4/3 for each (1×1) cell of the unreconstructed face", "r²SCAN+rVV10": 0.59, "RPBE": 0.55, "rev-vdW-DF2": 0.57, "HSE06": 0.6}, {"member": "4.6 per nm², or 2 for each (1×1) cell of the unreconstructed face", "r²SCAN+rVV10": 0.36, "RPBE": 0.34, "rev-vdW-DF2": 0.37, "HSE06": 0.34}], "agreement": {"margin": 0.03, "all methods": {"on_each_member's_sign": {"agree": 3, "disagree": 0, "too_close_to_tell": 1}, "on_each_pair's_order": {"agree": 6, "disagree": 0}}, "RPBE against r²SCAN+rVV10": {"on_each_member's_sign": {"agree": 4, "disagree": 0}, "on_each_pair's_order": {"agree": 6, "disagree": 0}, "mean_difference": -0.0225, "mean_absolute_difference_as_percent_of_the_mean_size": 7.8, "mean_absolute_difference_in_changes_between_members_as_percent_of_their_mean_size": 4.3}, "rev-vdW-DF2 against r²SCAN+rVV10": {"on_each_member's_sign": {"agree": 4, "disagree": 0}, "on_each_pair's_order": {"agree": 6, "disagree": 0}, "mean_difference": -0.0025, "mean_absolute_difference_as_percent_of_the_mean_size": 2.6, "mean_absolute_difference_in_changes_between_members_as_percent_of_their_mean_size": 4.3}, "HSE06 against r²SCAN+rVV10": {"on_each_member's_sign": {"agree": 3, "disagree": 0, "too_close_to_tell": 1}, "on_each_pair's_order": {"agree": 6, "disagree": 0}, "mean_difference": -0.0025, "mean_absolute_difference_as_percent_of_the_mean_size": 4.3, "mean_absolute_difference_in_changes_between_members_as_percent_of_their_mean_size": 5.3}}}, {"quantity": "the energy to take off HfF₄(g), in eV", "methods_and_checks": ["r²SCAN+rVV10. Each value is one local removal from the lowest structure that a search found, with ligands from within 5 Å. What stays behind was only relaxed, so a value is an upper bound, and can jump by several eV between members with the atom that was within reach and how well its hole heals. All the methods share those structures, so their agreement doesn't make such a jump a trend in etching. None has been checked against a measurement. RPBE, rev-vdW-DF2 and HSE06 are single points on the r²SCAN+rVV10 structures and lattice, and of those only rev-vdW-DF2 has dispersion. The cell keeps the untreated lattice, so a modified layer can be strained. Energies have no zero-point, thermal or spin–orbit terms, and none is a barrier."], "members": [{"member": "3.1 per nm², or 4/3 for each (1×1) cell of the unreconstructed face", "note": "Bonds cut: 6 Hf–O and 6 Hf–F. It had none of its 4 ligands, and took 4 from other atoms.", "r²SCAN+rVV10": 7.19, "RPBE": 3.49, "rev-vdW-DF2": 6.04, "HSE06": 5.78}, {"member": "4.6 per nm², or 2 for each (1×1) cell of the unreconstructed face", "note": "Bonds cut: 6 Hf–F and 6 Hf–O. It had none of its 4 ligands, and took 4 from other atoms.", "r²SCAN+rVV10": 8.95, "RPBE": 4.87, "rev-vdW-DF2": 7.66, "HSE06": 7.37}], "agreement": {"margin": 0.03, "all methods": {"on_each_member's_sign": {"agree": 2, "disagree": 0}, "on_each_pair's_order": {"agree": 1, "disagree": 0}}, "RPBE against r²SCAN+rVV10": {"on_each_member's_sign": {"agree": 2, "disagree": 0}, "on_each_pair's_order": {"agree": 1, "disagree": 0}, "mean_difference": -3.89, "mean_absolute_difference_as_percent_of_the_mean_size": 48.2, "mean_absolute_difference_in_changes_between_members_as_percent_of_their_mean_size": 21.6}, "rev-vdW-DF2 against r²SCAN+rVV10": {"on_each_member's_sign": {"agree": 2, "disagree": 0}, "on_each_pair's_order": {"agree": 1, "disagree": 0}, "mean_difference": -1.22, "mean_absolute_difference_as_percent_of_the_mean_size": 15.1, "mean_absolute_difference_in_changes_between_members_as_percent_of_their_mean_size": 8.0}, "HSE06 against r²SCAN+rVV10": {"on_each_member's_sign": {"agree": 2, "disagree": 0}, "on_each_pair's_order": {"agree": 1, "disagree": 0}, "mean_difference": -1.49, "mean_absolute_difference_as_percent_of_the_mean_size": 18.5, "mean_absolute_difference_in_changes_between_members_as_percent_of_their_mean_size": 9.7}}}]}